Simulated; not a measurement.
{"formula": "Fr2LiTlBr6", "space_group": "Fm-3m", "property": "Bader charges", "method": {"name": "r²SCAN+rVV10, with Bader's analysis of the density", "program": "our DFT code", "known_error": "In our tests on over 100 crystals, our DFT code's and VASP's mean charges of an element differed by 0.01 e in the median, and by about 0.3 e at most, in perchlorates, where our DFT code's match a calculation with all the electrons."}, "notes": ["A Bader charge is not an oxidation state: in a salt it's usually smaller, and in an alloy it also counts how the atoms share the space.", "Our own script averages the atoms' charges, and gives any maximum of the density on a bond between two like atoms of a non-metal or metalloid to those atoms.", "The values leave out spin–orbit coupling.", "The remaining notes are on the crystal's structure and ground state.", "Nearly all the compounds of Fr from which the hull is built are copies of like elements' compounds, so a missing competing phase is likelier than usual."], "caution": "The crystal's structure or ground state is in some doubt; see the notes after the results.", "structure": {"cell": {"a": 10.98}, "sites": [["Fr", "8c", 0.25, 0.25, 0.25], ["Li", "4a", 0, 0, 0], ["Tl", "4b", 0.5, 0.5, 0.5], ["Br", "24e", 0.249, 0, 0]], "relaxed_in": "r²SCAN+rVV10", "starting_structure": "a guess, made by putting other elements into another crystal's structure, with its cell estimated from like compounds, by learned potentials and a fit to DFT's volumes"}, "values": {"mean_charges_e": {"Fr": 0.86, "Li": 0.91, "Tl": 1.18, "Br": -0.64}, "mean_basin_volumes_Å3": {"Fr": 41.8, "Li": 4.0, "Tl": 19.1, "Br": 37.4}}, "ground_state": {"method": "r²SCAN+rVV10", "program": "our DFT code", "energy_above_hull_meV_per_atom": 3, "magnetic_order": "none"}, "notes_on_the_results": {"notes": ["The remaining notes are on the crystal's structure and ground state.", "At its size, the gap in r²SCAN+rVV10 is typically 20 to 40% too narrow, by our tests, and can be under half the real one."]}, "run_times": {"this_property": ["Our DFT code, r²SCAN+rVV10 single point with Bader charges (10 atoms, 5×5×5 k-mesh): 16 s on 4 vCPUs (AMD EPYC)."]}}